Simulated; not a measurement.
{"series": "Interstitials diffusing along the coincidence interface of tetragonal WSi2(110) with N-terminated TiN(111)", "what_changes": "the moving element", "about": "These values are gathered from the members' own records, and the series may have further members that aren't given here. A pair of members is compared in the methods that have both. The methods disagree on it if two put it in opposite orders, each by more than any stated margin, and it's otherwise too close to tell if one is within that margin. Signs are counted likewise. A percentage is null where the mean size is within the margin. Agreement between methods doesn't show that they're right.", "quantities": [{"quantity": "migration barrier in the easiest direction, in eV", "methods_and_checks": ["r²SCAN forms and saddles in the DFT code, from a learned potential's search, with the other methods as single points on those structures, scaled to their own lattices. They're at 0 K, with one defect in a small periodic cell. Each migration barrier counts from the lowest state in its own cell, so an interface that binds the mover can have a higher one than the crystal and still carry more. A migration barrier leaves out the cost of forming the defect. Antisites weren't sought beside a guest, while one of the host's own defects stands for any small group that was found with that atom less or more. Guests weren't tried inside the liner or cap. This sort missed its lab check, of activation energies along wires' interfaces. Differences between liners or caps were off by 0.39 eV, or 128% of their measured size. Real liners and caps are often amorphous, and ours are crystals."], "members": [{"member": "C as an interstitial", "r²SCAN": 2.13, "PBEsol": 2.03, "RPBE": 1.84}, {"member": "N as an interstitial", "note": "For N as an interstitial, at the interface: its lowest form also has Si of the clean cell over 0.7 Å from any site, as when the guest pushes an atom aside or takes its place, or the other material flexes.", "r²SCAN": 1.82, "PBEsol": 1.69, "RPBE": 1.62}, {"member": "O as an interstitial", "note": "For O as an interstitial, at the interface: its lowest form also has Si of the clean cell over 0.7 Å from any site, as when the guest pushes an atom aside or takes its place, or the other material flexes. The relaxed hops of its routes don't pass that form, so its barriers assume equilibrium between the forms, and leaving it may take more.", "r²SCAN": 1.46, "PBEsol": 1.28, "RPBE": 1.33}, {"member": "the Si interstitial", "r²SCAN": 1.24, "PBEsol": 1.36, "RPBE": 1.13}, {"member": "the W interstitial", "r²SCAN": 2.51, "PBEsol": 2.6, "RPBE": 2.19}], "agreement": {"margin": 0.05, "all methods": {"on_each_member's_sign": {"agree": 5, "disagree": 0}, "on_each_pair's_order": {"agree": 9, "disagree": 1}}, "PBEsol against r²SCAN": {"on_each_member's_sign": {"agree": 5, "disagree": 0}, "on_each_pair's_order": {"agree": 9, "disagree": 1}, "mean_difference": -0.04, "mean_absolute_difference_as_percent_of_the_mean_size": 6.8, "mean_absolute_difference_in_changes_between_members_as_percent_of_their_mean_size": 25.5}, "RPBE against r²SCAN": {"on_each_member's_sign": {"agree": 5, "disagree": 0}, "on_each_pair's_order": {"agree": 10, "disagree": 0}, "mean_difference": -0.21, "mean_absolute_difference_as_percent_of_the_mean_size": 11.5, "mean_absolute_difference_in_changes_between_members_as_percent_of_their_mean_size": 18.1}}}, {"quantity": "segregation energy of the lowest state, in eV (negative where it's bound)", "methods_and_checks": ["r²SCAN forms and saddles in the DFT code, from a learned potential's search, with the other methods as single points on those structures, scaled to their own lattices. They're at 0 K, with one defect in a small periodic cell. Each migration barrier counts from the lowest state in its own cell, so an interface that binds the mover can have a higher one than the crystal and still carry more. A migration barrier leaves out the cost of forming the defect. Antisites weren't sought beside a guest, while one of the host's own defects stands for any small group that was found with that atom less or more. Guests weren't tried inside the liner or cap. This sort missed its lab check, of activation energies along wires' interfaces. Differences between liners or caps were off by 0.39 eV, or 128% of their measured size. Real liners and caps are often amorphous, and ours are crystals. The perfect crystal's energy, from which a segregation energy counts, is corrected to a cell of 432 sites, by a method's own change there, or else by that of r²SCAN (or RPBE, for RPBE+D4). In MoSi2 and WSi2 a defect's energy can converge slowly with the cell's size. So a weak binding's sign may differ at a lower coverage. "], "members": [{"member": "C as an interstitial", "r²SCAN": -3.91, "PBEsol": -3.6, "RPBE": -3.37}, {"member": "N as an interstitial", "note": "For N as an interstitial, at the interface: its lowest form also has Si of the clean cell over 0.7 Å from any site, as when the guest pushes an atom aside or takes its place, or the other material flexes.", "r²SCAN": -3.77, "PBEsol": -3.33, "RPBE": -3.29}, {"member": "O as an interstitial", "note": "For O as an interstitial, at the interface: its lowest form also has Si of the clean cell over 0.7 Å from any site, as when the guest pushes an atom aside or takes its place, or the other material flexes. The relaxed hops of its routes don't pass that form, so its barriers assume equilibrium between the forms, and leaving it may take more.", "r²SCAN": -4.19, "PBEsol": -3.83, "RPBE": -3.79}, {"member": "the Si interstitial", "r²SCAN": -5.88, "PBEsol": -6.29, "RPBE": -5.56}, {"member": "the W interstitial", "note": "For the W interstitial, in the perfect crystal: its route in any direction passes a form with an atom on another element's site, and such routes weren't sought systematically.", "r²SCAN": -8.4, "PBEsol": -8.77, "RPBE": -7.73}], "agreement": {"margin": 0.05, "all methods": {"on_each_member's_sign": {"agree": 5, "disagree": 0}, "on_each_pair's_order": {"agree": 10, "disagree": 0}}, "PBEsol against r²SCAN": {"on_each_member's_sign": {"agree": 5, "disagree": 0}, "on_each_pair's_order": {"agree": 10, "disagree": 0}, "mean_difference": 0.066, "mean_absolute_difference_as_percent_of_the_mean_size": 7.2, "mean_absolute_difference_in_changes_between_members_as_percent_of_their_mean_size": 21.6}, "RPBE against r²SCAN": {"on_each_member's_sign": {"agree": 5, "disagree": 0}, "on_each_pair's_order": {"agree": 10, "disagree": 0}, "mean_difference": 0.482, "mean_absolute_difference_as_percent_of_the_mean_size": 9.2, "mean_absolute_difference_in_changes_between_members_as_percent_of_their_mean_size": 7.5}}}, {"quantity": "migration barrier in the easiest direction less the perfect crystal's, in eV", "methods_and_checks": ["r²SCAN forms and saddles in the DFT code, from a learned potential's search, with the other methods as single points on those structures, scaled to their own lattices. They're at 0 K, with one defect in a small periodic cell. Each migration barrier counts from the lowest state in its own cell, so an interface that binds the mover can have a higher one than the crystal and still carry more. A migration barrier leaves out the cost of forming the defect. Antisites weren't sought beside a guest, while one of the host's own defects stands for any small group that was found with that atom less or more. Guests weren't tried inside the liner or cap. This sort missed its lab check, of activation energies along wires' interfaces. Differences between liners or caps were off by 0.39 eV, or 128% of their measured size. Real liners and caps are often amorphous, and ours are crystals."], "members": [{"member": "C as an interstitial", "r²SCAN": 1.24, "PBEsol": 1.11, "RPBE": 1.04}, {"member": "N as an interstitial", "note": "For N as an interstitial, at the interface: its lowest form also has Si of the clean cell over 0.7 Å from any site, as when the guest pushes an atom aside or takes its place, or the other material flexes.", "r²SCAN": 0.93, "PBEsol": 0.84, "RPBE": 0.81}, {"member": "O as an interstitial", "note": "For O as an interstitial, at the interface: its lowest form also has Si of the clean cell over 0.7 Å from any site, as when the guest pushes an atom aside or takes its place, or the other material flexes. The relaxed hops of its routes don't pass that form, so its barriers assume equilibrium between the forms, and leaving it may take more.", "r²SCAN": 0.51, "PBEsol": 0.32, "RPBE": 0.45}, {"member": "the Si interstitial", "r²SCAN": 0.8, "PBEsol": 0.93, "RPBE": 0.73}, {"member": "the W interstitial", "note": "For the W interstitial, in the perfect crystal: its route in any direction passes a form with an atom on another element's site, and such routes weren't sought systematically.", "r²SCAN": 0.87, "PBEsol": 1.02, "RPBE": 0.65}], "agreement": {"margin": 0.05, "all methods": {"on_each_member's_sign": {"agree": 5, "disagree": 0}, "on_each_pair's_order": {"agree": 7, "disagree": 3}}, "PBEsol against r²SCAN": {"on_each_member's_sign": {"agree": 5, "disagree": 0}, "on_each_pair's_order": {"agree": 8, "disagree": 2}, "mean_difference": -0.026, "mean_absolute_difference_as_percent_of_the_mean_size": 15.9, "mean_absolute_difference_in_changes_between_members_as_percent_of_their_mean_size": 59.1}, "RPBE against r²SCAN": {"on_each_member's_sign": {"agree": 5, "disagree": 0}, "on_each_pair's_order": {"agree": 9, "disagree": 1}, "mean_difference": -0.134, "mean_absolute_difference_as_percent_of_the_mean_size": 15.4, "mean_absolute_difference_in_changes_between_members_as_percent_of_their_mean_size": 28.3}}}, {"quantity": "activation energy of that mover's dilute flux in the easiest direction less the perfect crystal's, in eV (with the segregation energy counted)", "methods_and_checks": ["r²SCAN forms and saddles in the DFT code, from a learned potential's search, with the other methods as single points on those structures, scaled to their own lattices. They're at 0 K, with one defect in a small periodic cell. Each migration barrier counts from the lowest state in its own cell, so an interface that binds the mover can have a higher one than the crystal and still carry more. A migration barrier leaves out the cost of forming the defect. Antisites weren't sought beside a guest, while one of the host's own defects stands for any small group that was found with that atom less or more. Guests weren't tried inside the liner or cap. This sort missed its lab check, of activation energies along wires' interfaces. Differences between liners or caps were off by 0.39 eV, or 128% of their measured size. Real liners and caps are often amorphous, and ours are crystals. The perfect crystal's energy, from which a segregation energy counts, is corrected to a cell of 432 sites, by a method's own change there, or else by that of r²SCAN (or RPBE, for RPBE+D4). In MoSi2 and WSi2 a defect's energy can converge slowly with the cell's size. So a weak binding's sign may differ at a lower coverage. "], "members": [{"member": "C as an interstitial", "r²SCAN": -2.67, "PBEsol": -2.48, "RPBE": -2.32}, {"member": "N as an interstitial", "note": "For N as an interstitial, at the interface: its lowest form also has Si of the clean cell over 0.7 Å from any site, as when the guest pushes an atom aside or takes its place, or the other material flexes.", "r²SCAN": -2.84, "PBEsol": -2.5, "RPBE": -2.49}, {"member": "O as an interstitial", "note": "For O as an interstitial, at the interface: its lowest form also has Si of the clean cell over 0.7 Å from any site, as when the guest pushes an atom aside or takes its place, or the other material flexes. The relaxed hops of its routes don't pass that form, so its barriers assume equilibrium between the forms, and leaving it may take more.", "r²SCAN": -3.69, "PBEsol": -3.51, "RPBE": -3.34}, {"member": "the Si interstitial", "r²SCAN": -5.09, "PBEsol": -5.36, "RPBE": -4.83}, {"member": "the W interstitial", "note": "For the W interstitial, in the perfect crystal: its route in any direction passes a form with an atom on another element's site, and such routes weren't sought systematically.", "r²SCAN": -7.53, "PBEsol": -7.75, "RPBE": -7.08}], "agreement": {"margin": 0.05, "all methods": {"on_each_member's_sign": {"agree": 5, "disagree": 0}, "on_each_pair's_order": {"agree": 9, "disagree": 0, "too_close_to_tell": 1}}, "PBEsol against r²SCAN": {"on_each_member's_sign": {"agree": 5, "disagree": 0}, "on_each_pair's_order": {"agree": 9, "disagree": 0, "too_close_to_tell": 1}, "mean_difference": 0.044, "mean_absolute_difference_as_percent_of_the_mean_size": 5.5, "mean_absolute_difference_in_changes_between_members_as_percent_of_their_mean_size": 13.6}, "RPBE against r²SCAN": {"on_each_member's_sign": {"agree": 5, "disagree": 0}, "on_each_pair's_order": {"agree": 10, "disagree": 0}, "mean_difference": 0.352, "mean_absolute_difference_as_percent_of_the_mean_size": 8.1, "mean_absolute_difference_in_changes_between_members_as_percent_of_their_mean_size": 3.2}}}]}